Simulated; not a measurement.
{"series": "Diffusion of Ge in place of Al, with one Al vacancy, along grain boundaries of RhAl (CsCl type)", "what_changes": "the boundary", "about": "These values are gathered from the members' own records, and the series may have further members that aren't given here. A pair of members is compared in the methods that have both. The methods disagree on it if two put it in opposite orders, each by more than any stated margin, and it's otherwise too close to tell if one is within that margin. Signs are counted likewise. A percentage is null where the mean size is within the margin. Agreement between methods doesn't show that they're right.", "quantities": [{"quantity": "migration barrier in the easiest direction, in eV", "methods_and_checks": ["r²SCAN forms and saddles in the DFT code, from a learned potential's search, with the other methods as single points on those structures, scaled to their own lattices. They're at 0 K, with one defect in a small periodic cell. Each migration barrier counts from the lowest state in its own cell, so a boundary that binds the mover can have a higher one than the crystal and still carry more. A migration barrier leaves out the cost of forming the defect. Antisites weren't sought beside a guest, while one of the host's own defects stands for any small group that was found with that atom less or more. Too few measurements could be compared to pass or fail our migration barriers in conducting compounds. The mean error of r²SCAN was 1.56 eV for 3 loosely measured activation energies of guests in films of TiN (205% of their size, with all of ours too high). Such measurements disagree widely, and a film may have open gaps between its grains."], "members": [{"member": "Σ3 (112)[1-10] symmetric tilt boundary", "r²SCAN": 1.99, "PBEsol": 1.93, "RPBE": 1.75}, {"member": "Σ5 (310)[001] symmetric tilt boundary", "r²SCAN": 1.32, "PBEsol": 1.28, "RPBE": 1.16}, {"member": "Σ3 (111)[1-10] symmetric tilt boundary", "r²SCAN": 2.17, "PBEsol": 2.11, "RPBE": 1.9}], "agreement": {"margin": 0.05, "all methods": {"on_each_member's_sign": {"agree": 3, "disagree": 0}, "on_each_pair's_order": {"agree": 3, "disagree": 0}}, "PBEsol against r²SCAN": {"on_each_member's_sign": {"agree": 3, "disagree": 0}, "on_each_pair's_order": {"agree": 3, "disagree": 0}, "mean_difference": -0.0533, "mean_absolute_difference_as_percent_of_the_mean_size": 2.9, "mean_absolute_difference_in_changes_between_members_as_percent_of_their_mean_size": 2.4}, "RPBE against r²SCAN": {"on_each_member's_sign": {"agree": 3, "disagree": 0}, "on_each_pair's_order": {"agree": 3, "disagree": 0}, "mean_difference": -0.223, "mean_absolute_difference_as_percent_of_the_mean_size": 12.2, "mean_absolute_difference_in_changes_between_members_as_percent_of_their_mean_size": 12.9}}}, {"quantity": "segregation energy of the lowest state, in eV (negative where it's bound)", "methods_and_checks": ["r²SCAN forms and saddles in the DFT code, from a learned potential's search, with the other methods as single points on those structures, scaled to their own lattices. They're at 0 K, with one defect in a small periodic cell. Each migration barrier counts from the lowest state in its own cell, so a boundary that binds the mover can have a higher one than the crystal and still carry more. A migration barrier leaves out the cost of forming the defect. Antisites weren't sought beside a guest, while one of the host's own defects stands for any small group that was found with that atom less or more. Too few measurements could be compared to pass or fail our migration barriers in conducting compounds. The mean error of r²SCAN was 1.56 eV for 3 loosely measured activation energies of guests in films of TiN (205% of their size, with all of ours too high). Such measurements disagree widely, and a film may have open gaps between its grains. "], "members": [{"member": "Σ3 (112)[1-10] symmetric tilt boundary", "r²SCAN": -0.13, "PBEsol": -0.12, "RPBE": -0.12}, {"member": "Σ5 (310)[001] symmetric tilt boundary", "r²SCAN": -0.82, "PBEsol": -0.83, "RPBE": -0.72}, {"member": "Σ3 (111)[1-10] symmetric tilt boundary", "r²SCAN": -1.32, "PBEsol": -1.4, "RPBE": -1.23}], "agreement": {"margin": 0.05, "all methods": {"on_each_member's_sign": {"agree": 3, "disagree": 0}, "on_each_pair's_order": {"agree": 3, "disagree": 0}}, "PBEsol against r²SCAN": {"on_each_member's_sign": {"agree": 3, "disagree": 0}, "on_each_pair's_order": {"agree": 3, "disagree": 0}, "mean_difference": -0.0267, "mean_absolute_difference_as_percent_of_the_mean_size": 4.4, "mean_absolute_difference_in_changes_between_members_as_percent_of_their_mean_size": 7.6}, "RPBE against r²SCAN": {"on_each_member's_sign": {"agree": 3, "disagree": 0}, "on_each_pair's_order": {"agree": 3, "disagree": 0}, "mean_difference": 0.0667, "mean_absolute_difference_as_percent_of_the_mean_size": 8.8, "mean_absolute_difference_in_changes_between_members_as_percent_of_their_mean_size": 7.6}}}, {"quantity": "migration barrier in the easiest direction less the perfect crystal's, in eV", "methods_and_checks": ["r²SCAN forms and saddles in the DFT code, from a learned potential's search, with the other methods as single points on those structures, scaled to their own lattices. They're at 0 K, with one defect in a small periodic cell. Each migration barrier counts from the lowest state in its own cell, so a boundary that binds the mover can have a higher one than the crystal and still carry more. A migration barrier leaves out the cost of forming the defect. Antisites weren't sought beside a guest, while one of the host's own defects stands for any small group that was found with that atom less or more. Too few measurements could be compared to pass or fail our migration barriers in conducting compounds. The mean error of r²SCAN was 1.56 eV for 3 loosely measured activation energies of guests in films of TiN (205% of their size, with all of ours too high). Such measurements disagree widely, and a film may have open gaps between its grains."], "members": [{"member": "Σ3 (112)[1-10] symmetric tilt boundary", "r²SCAN": -0.37, "PBEsol": -0.35, "RPBE": -0.32}, {"member": "Σ5 (310)[001] symmetric tilt boundary", "r²SCAN": -1.04, "PBEsol": -1.0, "RPBE": -0.91}, {"member": "Σ3 (111)[1-10] symmetric tilt boundary", "r²SCAN": -0.19, "PBEsol": -0.17, "RPBE": -0.17}], "agreement": {"margin": 0.05, "all methods": {"on_each_member's_sign": {"agree": 3, "disagree": 0}, "on_each_pair's_order": {"agree": 3, "disagree": 0}}, "PBEsol against r²SCAN": {"on_each_member's_sign": {"agree": 3, "disagree": 0}, "on_each_pair's_order": {"agree": 3, "disagree": 0}, "mean_difference": 0.0267, "mean_absolute_difference_as_percent_of_the_mean_size": 5.0, "mean_absolute_difference_in_changes_between_members_as_percent_of_their_mean_size": 2.4}, "RPBE against r²SCAN": {"on_each_member's_sign": {"agree": 3, "disagree": 0}, "on_each_pair's_order": {"agree": 3, "disagree": 0}, "mean_difference": 0.0667, "mean_absolute_difference_as_percent_of_the_mean_size": 12.5, "mean_absolute_difference_in_changes_between_members_as_percent_of_their_mean_size": 12.9}}}, {"quantity": "activation energy of that mover's dilute flux in the easiest direction less the perfect crystal's, in eV (with the segregation energy counted)", "methods_and_checks": ["r²SCAN forms and saddles in the DFT code, from a learned potential's search, with the other methods as single points on those structures, scaled to their own lattices. They're at 0 K, with one defect in a small periodic cell. Each migration barrier counts from the lowest state in its own cell, so a boundary that binds the mover can have a higher one than the crystal and still carry more. A migration barrier leaves out the cost of forming the defect. Antisites weren't sought beside a guest, while one of the host's own defects stands for any small group that was found with that atom less or more. Too few measurements could be compared to pass or fail our migration barriers in conducting compounds. The mean error of r²SCAN was 1.56 eV for 3 loosely measured activation energies of guests in films of TiN (205% of their size, with all of ours too high). Such measurements disagree widely, and a film may have open gaps between its grains. "], "members": [{"member": "Σ3 (112)[1-10] symmetric tilt boundary", "r²SCAN": -0.5, "PBEsol": -0.47, "RPBE": -0.45}, {"member": "Σ5 (310)[001] symmetric tilt boundary", "r²SCAN": -1.86, "PBEsol": -1.82, "RPBE": -1.63}, {"member": "Σ3 (111)[1-10] symmetric tilt boundary", "r²SCAN": -1.51, "PBEsol": -1.56, "RPBE": -1.4}], "agreement": {"margin": 0.05, "all methods": {"on_each_member's_sign": {"agree": 3, "disagree": 0}, "on_each_pair's_order": {"agree": 3, "disagree": 0}}, "PBEsol against r²SCAN": {"on_each_member's_sign": {"agree": 3, "disagree": 0}, "on_each_pair's_order": {"agree": 3, "disagree": 0}, "mean_difference": 0.00667, "mean_absolute_difference_as_percent_of_the_mean_size": 3.1, "mean_absolute_difference_in_changes_between_members_as_percent_of_their_mean_size": 6.6}, "RPBE against r²SCAN": {"on_each_member's_sign": {"agree": 3, "disagree": 0}, "on_each_pair's_order": {"agree": 3, "disagree": 0}, "mean_difference": 0.13, "mean_absolute_difference_as_percent_of_the_mean_size": 10.1, "mean_absolute_difference_in_changes_between_members_as_percent_of_their_mean_size": 13.2}}}]}